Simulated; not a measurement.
{"material": "Cmcm ScSi(010) on R-3c Ga₂O₃(10-11)", "family": "metals on semiconductors and insulators", "design": {"substrate": "Ga2O3 R-3c", "film": "ScSi", "fit": 1}, "method": "One abrupt interface between two stoichiometric slabs in vacuum, at 0 K, with the film strained to the substrate. Indices are on the axes of each space group's standard setting. Each crystal was relaxed beforehand in r²SCAN+rVV10 in VASP. The learned potential PET-MAD ranked its faces and endings, and with D3 chose the arrangement, and but for magnetic metals and some other magnets set the film's thinning and inner displacements and each slab's far face, which DFT holds as they are. r²SCAN+rVV10 in our DFT code (PAW, 480 eV, dipole correction) relaxed up to 6 Å on each side of the interface, and the same atoms of each slab alone, for up to three pairs of endings. The values are those of the pair with the highest work of separation less the cost of its two cuts, which is the potential's less what the bare slabs gain in DFT. Band edges are those of the unstrained bulk crystals in HSE06, plus any spin–orbit shift from r²SCAN in VASP, lined up by the atoms' potentials in each slab's middle, and followed to the interface along any field there.", "check_against_measurements": {"summary": "The barriers were compared with published measurements on 249 pairs, whatever face was measured and with a pair's two barriers related by its measured gap, and were 0.45 eV off for electrons and 0.53 for holes (root mean square), with the largest misses on wide gaps. Their differences between two substrates under one metal beat predicting none, though for electrons only narrowly without the gaps of over 5 eV, but those between two metals on one substrate didn't: they were 0.44 eV off against 0.38, though 70% of those measured at 0.2 eV or more had the right sign. The works were compared with those of 62 pairs, mostly from liquid drops on ceramics or glass and then raised by 28% (the median by which the solid metals' calculated surface energies exceed their liquids' measured surface tensions), and were 0.76 J/m² too high on average, most of all on nitrides, SiC and diamond, and their differences were worse than predicting none (1.04 against 0.54 J/m²). The dipole is unchecked. Where two metals' barriers were calculated to differ by 0.65 eV or more, the measured difference was typically a third of that, so a ranking of metals is the calculation's, and may not hold in real contacts. The 25 electron barriers that were calculated at 0.6 eV or less, with 1.5 eV or more for holes, were 0.5 eV too low on average. About a fifth of the library was added after this comparison: most of its magnets, ordered alloys and semimetals, every crystal of over 24 atoms, and those with Pr, Nd or a noble gas. Eleven electron barriers with those metals, seven of them Cr's, were then 0.77 eV off, or 0.43 without Cr on BN, which was 2.2 eV too low. Three more were stopped unfinished.", "properties": {"electron barrier": {"bar": "missed, with an error in a change of substrate of 0.63 eV, against a bar of 0.40 and 1.31 for predicting no change", "least_change_taken_as_resolved": "0.65 eV"}, "hole barrier": {"bar": "missed, with an error in a change of substrate of 0.80 eV, against a bar of 0.40 and 1.71 for predicting no change", "least_change_taken_as_resolved": "0.8 eV"}}, "failed": {"a barrier's change between two metals on one substrate": "an error of 0.44 eV, against a bar of 0.40 and 0.38 for predicting no change", "work of separation": "an error in a change of 1.04 J/m², against a bar of 0.45 and 0.54 for predicting no change"}}, "known_limit": "Against measurements of liquid metals on crystals with a gap, this method's works of separation did worse than predicting no change. They are those of ideal, clean faces, and can be many times the measured ones, above all on diamond, SiC and nitrides. Our DFT code often warns that a k-mesh, which is shifted off Γ, lacks the crystal's symmetry. For 107 bulk crystals with that warning, the HSE06 gaps were within 0.1 eV of VASP's. Its effect on the slabs is untested.", "warnings": ["Nothing tests how far the two crystals would react in time, or whether this interface could be grown. Other faces, endings or oxygen contents can give very different values."], "caution": "Some of these results are doubtful; see the notes after them.", "substrate": {"formula": "Ga2O3", "space_group": "R-3c", "lattice_lengths_A": [4.985, 4.985, 13.421], "face": "(10-11)", "cells_in_the_ending": 1, "outer_planes_before_relaxing": "O, Ga at 0.4 Å, O at 0.8 Å, Ga at 1.2 Å", "on_the_relaxed_bare_face": "each element's outermost atom lies at a depth of 0.0 Å for O and 0.7 Å for Ga", "hse06_gap_eV": 4.63, "r2scan_rvv10_gap_without_spin_orbit_coupling_eV": 3.53, "spin_orbit_coupling_included": true, "bare_ionisation_energy_eV": 9.11, "bare_electron_affinity_eV": 4.48}, "film": {"formula": "ScSi", "space_group": "Cmcm", "lattice_lengths_A": [3.986, 9.885, 3.663], "face": "(010)", "cells_in_the_ending": 1, "outer_planes_before_relaxing": "Sc, Si at 0.6 Å, Si at 2.2 Å, Sc at 2.8 Å", "on_the_relaxed_bare_face": "each element's outermost atom lies at a depth of 0.0 Å for Sc and 0.4 Å for Si", "note": "The lattice lengths are the unstrained crystal's, and the bare levels the strained film's.", "bare_work_function_eV": 2.59}, "fit": "5 cells of ScSi(010) on 3 of Ga₂O₃(10-11), with [10-1] along [1-10-1], in 70.3 Å² and 195 atoms; the film is strained by −1.3% and −2.5% in the plane and +0.8% along its normal", "values": {"electron_barrier_eV": 0.41, "hole_barrier_eV": 4.22, "work_of_separation_J_per_m2": 2.21, "shortest_distance_across_A": 1.98, "interface_dipole_eV": -2.3}, "standard_errors": {}, "definitions": {"electron_barrier_eV": "The substrate's conduction edge less the Fermi level.", "hole_barrier_eV": "The Fermi level less the substrate's valence edge.", "work_of_separation_J_per_m2": "The energy to part the interface into two relaxed slabs, with the film still strained.", "shortest_distance_across_A": "The shortest distance between an atom of the substrate and one of the film.", "interface_dipole_eV": "How far joining raises the film's levels against the substrate's, from where a common vacuum level puts them."}, "search": ["the learned potential PET-MAD, with D3's dispersion, relaxed 32 placings, and has a work of separation of 2.49 J/m² for this one", "Ga₂O₃ ends, before relaxing and in one cell of its face, in O, Ga at 0.4 Å, O at 0.8 Å, Ga at 1.2 Å", "ScSi ends, before relaxing and in one cell of its face, in Sc, Si at 0.6 Å, Si at 2.2 Å, Sc at 2.8 Å"], "other_endings": [], "bonding": "shortest distance across 1.98 Å (Sc–O, the film's atom first); contacts within 1.17 times their covalent radii and 0.7 Å of both atoms' shortest: Sc–O 7.1 per nm² at 1.98–2.33 Å, Sc–Ga 2.8 per nm² at 2.67–2.76 Å", "structure": {"cell_A": [[2.493, 4.7, 0.0], [-12.464, 4.7, 0.0], [0.0, 0.0, 46.08]], "symbols": "O Ga O Ga O O Ga O Ga O O Ga O Ga O O Ga O Ga O O Ga O Ga O O Ga O Ga O O Ga O Ga O O Ga O Ga O O Ga O Ga O O Ga O Ga O O Ga O Ga O O Ga O Ga O O Ga O Ga O O Ga O Ga O O Ga O Ga O O Ga O Ga O O Ga O Ga O O Ga O Ga O O Ga O Ga O O Ga O Ga O O Ga O Ga O O Ga O Ga O O Ga O Ga O O Ga O Ga O O Ga O Ga O O Ga O Ga O O Ga O Ga O Sc Si Si Sc Sc Si Si Sc Sc Si Si Sc Sc Si Si Sc Sc Si Si Sc Sc Si Si Sc Sc Si Si Sc Sc Si Si Sc Sc Si Si Sc Sc Si Si Sc Sc Si Si Sc Sc Si Si Sc Sc Si Si Sc Sc Si Si Sc Sc Si Si Sc", "substrate_atoms": 135, "positions_from_the_learned_potential_A": [[-8.93, 4.53, 6.63], [-7.42, 3.93, 7.38], [-8.68, 7.26, 7.48], [-4.69, 5.67, 7.84], [-6.52, 5.42, 8.12], [-8.26, 3.15, 8.94], [-7.45, 7.02, 9.04], [-3.9, 5.65, 9.6], [-7.48, 4.29, 10.19], [-8.22, 8.27, 10.38], [-6.7, 6.02, 10.85], [-4.98, 5.3, 11.2], [-8.49, 3.94, 11.72], [-7.48, 7.28, 12.1], [-4.23, 6.54, 12.47], [-10.73, 4.33, 12.91], [-7.48, 3.58, 13.29], [-6.5, 6.94, 13.72], [-4.99, 5.59, 14.15], [-3.25, 4.85, 14.53], [-6.72, 2.64, 14.97], [-7.48, 6.59, 15.34], [-5.97, 5.25, 15.77], [-7.48, 3.9, 16.21], [-6.72, 7.86, 16.58], [-3.25, 5.65, 17.02], [-4.99, 4.91, 17.4], [-8.99, 8.26, 17.83], [-7.48, 6.92, 18.26], [-5.74, 6.17, 18.64], [-9.21, 3.96, 19.08], [-7.49, 3.2, 19.35], [-8.48, 6.56, 19.91], [-4.98, 5.24, 20.27], [-11.72, 4.48, 20.7], [-5.77, 6.96, 21.11], [-7.52, 6.33, 21.51], [-4.03, 4.9, 21.91], [-7.4, 3.6, 22.07], [-8.3, 7.47, 22.79], [-6.78, 5.24, 22.96], [-9.93, 4.36, 23.57], [-6.62, 7.69, 24.73], [-7.27, 5.94, 24.63], [-5.65, 4.91, 25.07], [1.04, 4.53, 6.63], [-9.92, 8.63, 7.38], [-1.2, 2.56, 7.48], [-9.67, 5.67, 7.84], [-11.5, 5.42, 8.12], [-10.76, 7.85, 8.94], [0.03, 2.32, 9.04], [-8.88, 5.65, 9.6], [-9.98, 8.99, 10.19], [-0.74, 3.58, 10.38], [-11.69, 6.02, 10.85], [-9.96, 5.3, 11.2], [1.49, 3.94, 11.72], [0.0, 2.58, 12.1], [-9.21, 6.54, 12.47], [-0.76, 4.33, 12.91], [-9.97, 8.28, 13.29], [0.98, 2.24, 13.72], [-9.97, 5.59, 14.15], [-8.23, 4.85, 14.53], [-9.21, 7.34, 14.97], [0.0, 1.89, 15.34], [-10.95, 5.25, 15.77], [-9.97, 8.6, 16.21], [0.76, 3.16, 16.58], [-8.23, 5.65, 17.02], [-9.97, 4.91, 17.4], [-1.51, 3.56, 17.83], [0.0, 2.22, 18.26], [-10.73, 6.17, 18.64], [0.76, 3.96, 19.08], [-9.98, 7.93, 19.43], [-0.98, 1.86, 19.92], [-9.99, 5.21, 20.3], [-1.71, 4.45, 20.71], [-10.74, 6.95, 21.19], [0.01, 1.49, 21.5], [-9.01, 4.75, 21.96], [-9.99, 8.19, 22.44], [-0.74, 2.75, 22.88], [-11.6, 5.21, 23.23], [0.03, 4.47, 23.55], [1.53, 3.23, 24.16], [0.19, 1.8, 24.44], [-9.11, 5.6, 24.87], [-3.95, 4.53, 6.63], [-2.44, 3.93, 7.38], [-6.19, 2.56, 7.48], [-2.19, 0.97, 7.84], [-1.53, 5.42, 8.12], [-3.28, 3.15, 8.94], [-4.96, 2.32, 9.04], [-1.4, 0.95, 9.6], [-2.5, 4.29, 10.19], [-5.72, 3.58, 10.38], [-1.72, 6.02, 10.85], [0.01, 5.3, 11.2], [-3.5, 3.94, 11.72], [-4.99, 2.58, 12.1], [-1.74, 1.84, 12.47], [-5.74, 4.33, 12.91], [-2.49, 3.58, 13.29], [-4.01, 2.24, 13.72], [0.0, 5.59, 14.15], [1.74, 4.85, 14.53], [-1.74, 2.64, 14.97], [-4.99, 1.89, 15.34], [-0.98, 5.25, 15.77], [-2.49, 3.9, 16.21], [-4.23, 3.16, 16.58], [-0.76, 0.95, 17.02], [0.0, 4.91, 17.4], [-6.5, 3.56, 17.83], [-4.99, 2.22, 18.26], [-3.25, 1.47, 18.64], [-4.23, 3.96, 19.08], [-2.5, 3.22, 19.43], [-3.47, 6.57, 19.91], [-0.01, 5.24, 20.31], [-6.73, 4.49, 20.54], [-3.25, 2.28, 21.16], [-2.5, 6.24, 21.56], [1.02, 4.88, 22.0], [-2.46, 3.55, 22.37], [-5.89, 2.77, 22.77], [-1.68, 5.29, 23.13], [-5.01, 4.36, 23.4], [-3.48, 3.35, 23.97], [-4.31, 1.81, 24.67], [-0.17, 5.34, 25.22], [-3.71, 4.55, 39.45], [-5.95, 5.96, 38.95], [-4.2, 6.43, 37.37], [-6.45, 7.84, 36.74], [-4.2, 6.43, 34.61], [-5.45, 4.08, 34.0], [-3.7, 4.55, 32.41], [-5.94, 5.96, 31.8], [-3.69, 4.55, 29.66], [-5.91, 6.02, 29.07], [-4.19, 6.45, 27.51], [-6.39, 8.01, 26.7], [-7.2, 3.61, 39.45], [-9.44, 5.02, 38.95], [-7.69, 5.49, 37.37], [-9.94, 6.9, 36.74], [-7.69, 5.49, 34.61], [-6.44, 7.84, 34.0], [-7.19, 3.61, 32.41], [-9.43, 5.02, 31.8], [-7.19, 3.68, 29.65], [-9.45, 5.06, 28.94], [-7.64, 5.64, 27.53], [-10.05, 6.91, 26.24], [-8.19, 7.37, 39.45], [2.03, 4.08, 38.95], [-11.18, 4.55, 37.37], [-0.96, 1.26, 36.74], [-11.18, 4.55, 34.61], [-9.93, 6.9, 34.0], [-8.19, 7.37, 32.41], [2.03, 4.08, 31.8], [-8.18, 7.41, 29.64], [2.02, 4.03, 29.01], [-11.25, 4.53, 27.39], [-1.17, 1.12, 26.67], [0.78, 1.73, 39.45], [-1.46, 3.14, 38.95], [0.28, 3.61, 37.37], [-1.96, 5.02, 36.74], [0.29, 3.61, 34.61], [-0.96, 1.26, 34.0], [0.79, 1.73, 32.41], [-1.46, 3.14, 31.8], [0.77, 1.68, 29.64], [-1.47, 3.09, 29.11], [0.26, 3.44, 27.56], [-1.85, 4.97, 26.81], [-0.22, 5.49, 39.45], [-4.95, 2.2, 38.95], [-3.21, 2.67, 37.37], [-5.45, 4.08, 36.74], [-3.2, 2.67, 34.61], [-1.96, 5.02, 34.0], [-0.21, 5.49, 32.41], [-4.95, 2.2, 31.8], [-0.22, 5.44, 29.65], [-4.96, 2.2, 29.07], [-3.19, 2.67, 27.57], [-5.41, 4.07, 26.8]], "relaxed_positions_A": [[-8.93, 4.53, 6.63], [-7.42, 3.93, 7.38], [-8.68, 7.26, 7.48], [-4.69, 5.67, 7.84], [-6.52, 5.42, 8.12], [-8.26, 3.15, 8.94], [-7.45, 7.02, 9.04], [-3.9, 5.65, 9.6], [-7.48, 4.29, 10.19], [-8.22, 8.27, 10.38], [-6.7, 6.02, 10.85], [-4.98, 5.3, 11.2], [-8.49, 3.94, 11.72], [-7.48, 7.28, 12.1], [-4.23, 6.54, 12.47], [-10.73, 4.33, 12.91], [-7.48, 3.58, 13.29], [-6.5, 6.94, 13.72], [-4.99, 5.59, 14.15], [-3.25, 4.85, 14.53], [-6.72, 2.64, 14.97], [-7.48, 6.59, 15.34], [-5.97, 5.25, 15.77], [-7.48, 3.9, 16.21], [-6.72, 7.86, 16.58], [-3.25, 5.65, 17.02], [-4.99, 4.91, 17.4], [-8.99, 8.26, 17.83], [-7.48, 6.92, 18.26], [-5.74, 6.17, 18.64], [-9.21, 3.96, 19.08], [-7.49, 3.2, 19.37], [-8.48, 6.57, 19.9], [-4.97, 5.24, 20.29], [-11.72, 4.49, 20.68], [-5.76, 6.99, 21.08], [-7.51, 6.36, 21.52], [-4.03, 4.91, 21.93], [-7.41, 3.64, 22.08], [-8.27, 7.53, 22.75], [-6.75, 5.29, 22.95], [-9.93, 4.39, 23.61], [-6.68, 7.69, 24.81], [-7.28, 5.93, 24.64], [-5.76, 4.8, 25.1], [1.04, 4.53, 6.63], [-9.92, 8.63, 7.38], [-1.2, 2.56, 7.48], [-9.67, 5.67, 7.84], [-11.5, 5.42, 8.12], [-10.76, 7.85, 8.94], [0.03, 2.32, 9.04], [-8.88, 5.65, 9.6], [-9.98, 8.99, 10.19], [-0.74, 3.58, 10.38], [-11.69, 6.02, 10.85], [-9.96, 5.3, 11.2], [1.49, 3.94, 11.72], [0.0, 2.58, 12.1], [-9.21, 6.54, 12.47], [-0.76, 4.33, 12.91], [-9.97, 8.28, 13.29], [0.98, 2.24, 13.72], [-9.97, 5.59, 14.15], [-8.23, 4.85, 14.53], [-9.21, 7.34, 14.97], [0.0, 1.89, 15.34], [-10.95, 5.25, 15.77], [-9.97, 8.6, 16.21], [0.76, 3.16, 16.58], [-8.23, 5.65, 17.02], [-9.97, 4.91, 17.4], [-1.51, 3.56, 17.83], [0.0, 2.22, 18.26], [-10.73, 6.17, 18.64], [0.76, 3.96, 19.08], [-9.98, 7.93, 19.46], [-0.98, 1.88, 19.9], [-9.99, 5.22, 20.33], [-1.72, 4.47, 20.7], [-10.73, 6.97, 21.16], [0.01, 1.52, 21.53], [-8.99, 4.78, 21.97], [-9.97, 8.22, 22.44], [-0.77, 2.76, 22.86], [-11.59, 5.24, 23.21], [0.05, 4.49, 23.54], [1.5, 3.29, 24.05], [0.28, 1.84, 24.48], [-9.13, 5.68, 24.83], [-3.95, 4.53, 6.63], [-2.44, 3.93, 7.38], [-6.19, 2.56, 7.48], [-2.19, 0.97, 7.84], [-1.53, 5.42, 8.12], [-3.28, 3.15, 8.94], [-4.96, 2.32, 9.04], [-1.4, 0.95, 9.6], [-2.5, 4.29, 10.19], [-5.72, 3.58, 10.38], [-1.72, 6.02, 10.85], [0.01, 5.3, 11.2], [-3.5, 3.94, 11.72], [-4.99, 2.58, 12.1], [-1.74, 1.84, 12.47], [-5.74, 4.33, 12.91], [-2.49, 3.58, 13.29], [-4.01, 2.24, 13.72], [0.0, 5.59, 14.15], [1.74, 4.85, 14.53], [-1.74, 2.64, 14.97], [-4.99, 1.89, 15.34], [-0.98, 5.25, 15.77], [-2.49, 3.9, 16.21], [-4.23, 3.16, 16.58], [-0.76, 0.95, 17.02], [0.0, 4.91, 17.4], [-6.5, 3.56, 17.83], [-4.99, 2.22, 18.26], [-3.25, 1.47, 18.64], [-4.23, 3.96, 19.08], [-2.49, 3.23, 19.46], [-3.46, 6.57, 19.89], [-0.01, 5.24, 20.32], [-6.72, 4.5, 20.53], [-3.26, 2.3, 21.14], [-2.51, 6.25, 21.58], [1.01, 4.92, 21.96], [-2.46, 3.55, 22.39], [-5.89, 2.8, 22.74], [-1.67, 5.31, 23.12], [-5.02, 4.36, 23.44], [-3.49, 3.34, 23.97], [-4.26, 1.79, 24.71], [-0.16, 5.32, 25.23], [-3.65, 4.45, 39.56], [-5.9, 5.86, 39.07], [-4.15, 6.33, 37.48], [-6.4, 7.74, 36.86], [-4.15, 6.33, 34.72], [-5.39, 3.98, 34.12], [-3.65, 4.45, 32.52], [-5.89, 5.86, 31.92], [-3.63, 4.45, 29.76], [-5.87, 5.9, 29.15], [-4.14, 6.34, 27.58], [-6.36, 7.84, 26.81], [-7.14, 3.51, 39.56], [-9.39, 4.92, 39.07], [-7.64, 5.39, 37.48], [-9.89, 6.8, 36.86], [-7.64, 5.39, 34.72], [-6.39, 7.74, 34.12], [-7.14, 3.51, 32.52], [-9.38, 4.92, 31.92], [-7.13, 3.54, 29.76], [-9.41, 4.93, 29.08], [-7.61, 5.46, 27.62], [-9.89, 6.65, 26.57], [-8.14, 7.27, 39.56], [2.08, 3.98, 39.07], [-11.13, 4.45, 37.48], [-0.91, 1.16, 36.86], [-11.13, 4.45, 34.72], [-9.88, 6.8, 34.12], [-8.14, 7.27, 32.52], [2.08, 3.98, 31.92], [-8.15, 7.27, 29.74], [2.07, 3.93, 29.14], [-11.2, 4.39, 27.5], [-1.14, 1.02, 26.7], [0.83, 1.63, 39.56], [-1.41, 3.04, 39.07], [0.33, 3.51, 37.48], [-1.91, 4.92, 36.86], [0.34, 3.51, 34.72], [-0.91, 1.16, 34.12], [0.84, 1.63, 32.52], [-1.41, 3.04, 31.92], [0.82, 1.58, 29.72], [-1.4, 3.02, 29.19], [0.35, 3.34, 27.62], [-1.77, 4.92, 26.87], [-0.16, 5.39, 39.56], [-4.9, 2.1, 39.07], [-3.16, 2.57, 37.48], [-5.4, 3.98, 36.86], [-3.15, 2.57, 34.72], [-1.9, 4.92, 34.12], [-0.16, 5.39, 32.52], [-4.9, 2.1, 31.92], [-0.15, 5.37, 29.73], [-4.9, 2.11, 29.15], [-3.12, 2.62, 27.63], [-5.37, 3.99, 26.86]], "largest_force_eV_per_A": 0.073}, "notes_on_the_results": {"warnings": ["The joined cell has rearranged, moving an atom of O in Ga₂O₃ by 1.8 Å, and another search could end elsewhere."]}, "run_times": ["structure search with the learned potential PET-MAD and D3 (195 atoms): 650 s on 16 vCPUs (AMD EPYC).", "r²SCAN+rVV10 potentials and edges of a bulk crystal in our DFT code (10 atoms): 5 s on 16 vCPUs (AMD EPYC).", "HSE06 band edges of a bulk crystal in our DFT code (10 atoms): 7 s on 16 vCPUs (AMD EPYC).", "r²SCAN+rVV10 relaxation of a slab in our DFT code, 2 runs (135 to 195 atoms): 130 to 1,107 s each on 16 vCPUs (AMD EPYC, Intel Xeon).", "r²SCAN+rVV10 single point of a slab in our DFT code (195 atoms): 339 s on 60 vCPUs (AMD EPYC).", "r²SCAN+rVV10 single point of a slab in our DFT code (135 atoms): 154 s on 16 vCPUs (AMD EPYC).", "r²SCAN+rVV10 relaxation of a slab in our DFT code (60 atoms): 235 s on 16 vCPUs (AMD EPYC).", "r²SCAN+rVV10 single point of a slab in our DFT code (60 atoms): 836 s on 16 vCPUs (Intel Xeon)."]}